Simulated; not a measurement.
{"series": "Diffusion of B as an interstitial along grain boundaries of CoSi2 (fluorite)", "what_changes": "the boundary", "about": "These values are gathered from the members' own records, and the series may have further members that aren't given here. A pair of members is compared in the methods that have both. The methods disagree on it if two put it in opposite orders, each by more than any stated margin, and it's otherwise too close to tell if one is within that margin. Signs are counted likewise. A percentage is null where the mean size is within the margin. Agreement between methods doesn't show that they're right.", "quantities": [{"quantity": "migration barrier in the easiest direction, in eV", "methods_and_checks": ["r²SCAN forms and saddles in the DFT code, from a learned potential's search, with the other methods as single points on those structures, scaled to their own lattices. They're at 0 K, with one defect in a small periodic cell. Each migration barrier counts from the lowest state in its own cell, so a boundary that binds the mover can have a higher one than the crystal and still carry more. A migration barrier leaves out the cost of forming the defect. Antisites weren't sought beside a guest, while one of the host's own defects stands for any small group that was found with that atom less or more. Too few measurements could be compared to pass or fail our migration barriers in conducting compounds. The mean error of r²SCAN was 1.56 eV for 3 loosely measured activation energies of guests in films of TiN (205% of their size, with all of ours too high). Such measurements disagree widely, and a film may have open gaps between its grains. "], "members": [{"member": "Σ3 (112)[1-10] symmetric tilt boundary", "note": "At the boundary its lowest form is B on Co and what that has displaced, which in r²SCAN is 0.55 eV under the lowest listed one with no antisite. In the perfect crystal its lowest form is B on Co and what that has displaced, which in r²SCAN is 1.61 eV under the lowest listed one with no antisite. For B as an interstitial, at the boundary: its lowest form has an atom on another element's site, and might come apart. Such forms weren't sought systematically, so other cells may have one that was missed. In r²SCAN, at the relaxations' settings, it lies 0.53 eV under the lowest relaxed form with none, from which its barriers would be that much lower. Its routes don't pass that form, so its barriers assume equilibrium between the forms, and leaving it may take more. For B as an interstitial, at the boundary: its route along [1-10] passes a form with an atom on another element's site, and such routes weren't sought systematically. For B as an interstitial, at the boundary: its lowest form also has Co of the clean cell over 0.7 Å from any site, as when the guest pushes an atom aside or takes its place.", "r²SCAN": 1.44, "PBEsol": 1.4, "RPBE": 1.17}, {"member": "Σ11 (113)[1-10] symmetric tilt boundary", "note": "In the perfect crystal its lowest form is B on Co and what that has displaced, which in r²SCAN is 1.61 eV under the lowest listed one with no antisite. For B as an interstitial, at the boundary: its lowest form also has Co of the clean cell over 0.7 Å from any site, as when the guest pushes an atom aside or takes its place. The relaxed hops of its routes don't pass that form, so its barriers assume equilibrium between the forms, and leaving it may take more.", "r²SCAN": 1.54, "PBEsol": 1.56, "RPBE": 1.41}, {"member": "Σ5 (310)[001] symmetric tilt boundary", "note": "In the perfect crystal its lowest form is B on Co and what that has displaced, which in r²SCAN is 1.61 eV under the lowest listed one with no antisite. For B as an interstitial, at the boundary: its route along [001] passes a form with an atom on another element's site, and such routes weren't sought systematically.", "r²SCAN": 1.76, "PBEsol": 1.64, "RPBE": 1.5}], "agreement": {"margin": 0.05, "all methods": {"on_each_member's_sign": {"agree": 3, "disagree": 0}, "on_each_pair's_order": {"agree": 3, "disagree": 0}}, "PBEsol against r²SCAN": {"on_each_member's_sign": {"agree": 3, "disagree": 0}, "on_each_pair's_order": {"agree": 3, "disagree": 0}, "mean_difference": -0.0467, "mean_absolute_difference_as_percent_of_the_mean_size": 3.8, "mean_absolute_difference_in_changes_between_members_as_percent_of_their_mean_size": 43.8}, "RPBE against r²SCAN": {"on_each_member's_sign": {"agree": 3, "disagree": 0}, "on_each_pair's_order": {"agree": 3, "disagree": 0}, "mean_difference": -0.22, "mean_absolute_difference_as_percent_of_the_mean_size": 13.9, "mean_absolute_difference_in_changes_between_members_as_percent_of_their_mean_size": 43.7}}}, {"quantity": "segregation energy of the lowest state, in eV (negative where it's bound)", "methods_and_checks": ["r²SCAN forms and saddles in the DFT code, from a learned potential's search, with the other methods as single points on those structures, scaled to their own lattices. They're at 0 K, with one defect in a small periodic cell. Each migration barrier counts from the lowest state in its own cell, so a boundary that binds the mover can have a higher one than the crystal and still carry more. A migration barrier leaves out the cost of forming the defect. Antisites weren't sought beside a guest, while one of the host's own defects stands for any small group that was found with that atom less or more. Too few measurements could be compared to pass or fail our migration barriers in conducting compounds. The mean error of r²SCAN was 1.56 eV for 3 loosely measured activation energies of guests in films of TiN (205% of their size, with all of ours too high). Such measurements disagree widely, and a film may have open gaps between its grains. "], "members": [{"member": "Σ3 (112)[1-10] symmetric tilt boundary", "note": "At the boundary its lowest form is B on Co and what that has displaced, which in r²SCAN is 0.55 eV under the lowest listed one with no antisite. In the perfect crystal its lowest form is B on Co and what that has displaced, which in r²SCAN is 1.61 eV under the lowest listed one with no antisite. For B as an interstitial, at the boundary: its lowest form has an atom on another element's site, and might come apart. Such forms weren't sought systematically, so other cells may have one that was missed. In r²SCAN, at the relaxations' settings, it lies 0.53 eV under the lowest relaxed form with none, from which its barriers would be that much lower. Its routes don't pass that form, so its barriers assume equilibrium between the forms, and leaving it may take more. For B as an interstitial, at the boundary: its route along [1-10] passes a form with an atom on another element's site, and such routes weren't sought systematically. For B as an interstitial, at the boundary: its lowest form also has Co of the clean cell over 0.7 Å from any site, as when the guest pushes an atom aside or takes its place. For B as an interstitial, in the perfect crystal: its lowest form has an atom on another element's site, and might come apart. Such forms weren't sought systematically, so other cells may have one that was missed. In r²SCAN, at the relaxations' settings, it lies 1.57 eV under the lowest relaxed form with none, from which its barriers would be that much lower. Its routes don't pass that form, so its barriers assume equilibrium between the forms, and leaving it may take more. For B as an interstitial, in the perfect crystal: its route in any direction passes a form with an atom on another element's site, and such routes weren't sought systematically. For B as an interstitial, in the perfect crystal: its lowest form also has Co of the clean cell over 0.7 Å from any site, as when the guest pushes an atom aside or takes its place. ", "r²SCAN": -0.21, "PBEsol": -0.29, "RPBE": -0.21}, {"member": "Σ11 (113)[1-10] symmetric tilt boundary", "note": "In the perfect crystal its lowest form is B on Co and what that has displaced, which in r²SCAN is 1.61 eV under the lowest listed one with no antisite. For B as an interstitial, at the boundary: its lowest form also has Co of the clean cell over 0.7 Å from any site, as when the guest pushes an atom aside or takes its place. The relaxed hops of its routes don't pass that form, so its barriers assume equilibrium between the forms, and leaving it may take more. For B as an interstitial, in the perfect crystal: its lowest form has an atom on another element's site, and might come apart. Such forms weren't sought systematically, so other cells may have one that was missed. In r²SCAN, at the relaxations' settings, it lies 1.57 eV under the lowest relaxed form with none, from which its barriers would be that much lower. Its routes don't pass that form, so its barriers assume equilibrium between the forms, and leaving it may take more. For B as an interstitial, in the perfect crystal: its route in any direction passes a form with an atom on another element's site, and such routes weren't sought systematically. For B as an interstitial, in the perfect crystal: its lowest form also has Co of the clean cell over 0.7 Å from any site, as when the guest pushes an atom aside or takes its place. ", "r²SCAN": -0.01, "PBEsol": 0.0, "RPBE": -0.19}, {"member": "Σ5 (310)[001] symmetric tilt boundary", "note": "In the perfect crystal its lowest form is B on Co and what that has displaced, which in r²SCAN is 1.61 eV under the lowest listed one with no antisite. For B as an interstitial, at the boundary: its route along [001] passes a form with an atom on another element's site, and such routes weren't sought systematically. For B as an interstitial, in the perfect crystal: its lowest form has an atom on another element's site, and might come apart. Such forms weren't sought systematically, so other cells may have one that was missed. In r²SCAN, at the relaxations' settings, it lies 1.57 eV under the lowest relaxed form with none, from which its barriers would be that much lower. Its routes don't pass that form, so its barriers assume equilibrium between the forms, and leaving it may take more. For B as an interstitial, in the perfect crystal: its route in any direction passes a form with an atom on another element's site, and such routes weren't sought systematically. For B as an interstitial, in the perfect crystal: its lowest form also has Co of the clean cell over 0.7 Å from any site, as when the guest pushes an atom aside or takes its place.", "r²SCAN": -1.08, "PBEsol": -0.88, "RPBE": -1.03}], "agreement": {"margin": 0.05, "all methods": {"on_each_member's_sign": {"agree": 2, "disagree": 0, "too_close_to_tell": 1}, "on_each_pair's_order": {"agree": 2, "disagree": 0, "too_close_to_tell": 1}}, "PBEsol against r²SCAN": {"on_each_member's_sign": {"agree": 2, "disagree": 0, "too_close_to_tell": 1}, "on_each_pair's_order": {"agree": 3, "disagree": 0}, "mean_difference": 0.0433, "mean_absolute_difference_as_percent_of_the_mean_size": 22.3, "mean_absolute_difference_in_changes_between_members_as_percent_of_their_mean_size": 26.2}, "RPBE against r²SCAN": {"on_each_member's_sign": {"agree": 2, "disagree": 0, "too_close_to_tell": 1}, "on_each_pair's_order": {"agree": 2, "disagree": 0, "too_close_to_tell": 1}, "mean_difference": -0.0433, "mean_absolute_difference_as_percent_of_the_mean_size": 17.7, "mean_absolute_difference_in_changes_between_members_as_percent_of_their_mean_size": 21.5}}}, {"quantity": "migration barrier in the easiest direction less the perfect crystal's, in eV", "methods_and_checks": ["r²SCAN forms and saddles in the DFT code, from a learned potential's search, with the other methods as single points on those structures, scaled to their own lattices. They're at 0 K, with one defect in a small periodic cell. Each migration barrier counts from the lowest state in its own cell, so a boundary that binds the mover can have a higher one than the crystal and still carry more. A migration barrier leaves out the cost of forming the defect. Antisites weren't sought beside a guest, while one of the host's own defects stands for any small group that was found with that atom less or more. Too few measurements could be compared to pass or fail our migration barriers in conducting compounds. The mean error of r²SCAN was 1.56 eV for 3 loosely measured activation energies of guests in films of TiN (205% of their size, with all of ours too high). Such measurements disagree widely, and a film may have open gaps between its grains. "], "members": [{"member": "Σ3 (112)[1-10] symmetric tilt boundary", "note": "At the boundary its lowest form is B on Co and what that has displaced, which in r²SCAN is 0.55 eV under the lowest listed one with no antisite. In the perfect crystal its lowest form is B on Co and what that has displaced, which in r²SCAN is 1.61 eV under the lowest listed one with no antisite. For B as an interstitial, at the boundary: its lowest form has an atom on another element's site, and might come apart. Such forms weren't sought systematically, so other cells may have one that was missed. In r²SCAN, at the relaxations' settings, it lies 0.53 eV under the lowest relaxed form with none, from which its barriers would be that much lower. Its routes don't pass that form, so its barriers assume equilibrium between the forms, and leaving it may take more. For B as an interstitial, at the boundary: its route along [1-10] passes a form with an atom on another element's site, and such routes weren't sought systematically. For B as an interstitial, at the boundary: its lowest form also has Co of the clean cell over 0.7 Å from any site, as when the guest pushes an atom aside or takes its place. For B as an interstitial, in the perfect crystal: its lowest form has an atom on another element's site, and might come apart. Such forms weren't sought systematically, so other cells may have one that was missed. In r²SCAN, at the relaxations' settings, it lies 1.57 eV under the lowest relaxed form with none, from which its barriers would be that much lower. Its routes don't pass that form, so its barriers assume equilibrium between the forms, and leaving it may take more. For B as an interstitial, in the perfect crystal: its route in any direction passes a form with an atom on another element's site, and such routes weren't sought systematically. For B as an interstitial, in the perfect crystal: its lowest form also has Co of the clean cell over 0.7 Å from any site, as when the guest pushes an atom aside or takes its place. ", "r²SCAN": -0.97, "PBEsol": -0.99, "RPBE": -0.92}, {"member": "Σ11 (113)[1-10] symmetric tilt boundary", "note": "In the perfect crystal its lowest form is B on Co and what that has displaced, which in r²SCAN is 1.61 eV under the lowest listed one with no antisite. For B as an interstitial, at the boundary: its lowest form also has Co of the clean cell over 0.7 Å from any site, as when the guest pushes an atom aside or takes its place. The relaxed hops of its routes don't pass that form, so its barriers assume equilibrium between the forms, and leaving it may take more. For B as an interstitial, in the perfect crystal: its lowest form has an atom on another element's site, and might come apart. Such forms weren't sought systematically, so other cells may have one that was missed. In r²SCAN, at the relaxations' settings, it lies 1.57 eV under the lowest relaxed form with none, from which its barriers would be that much lower. Its routes don't pass that form, so its barriers assume equilibrium between the forms, and leaving it may take more. For B as an interstitial, in the perfect crystal: its route in any direction passes a form with an atom on another element's site, and such routes weren't sought systematically. For B as an interstitial, in the perfect crystal: its lowest form also has Co of the clean cell over 0.7 Å from any site, as when the guest pushes an atom aside or takes its place. ", "r²SCAN": -0.87, "PBEsol": -0.84, "RPBE": -0.67}, {"member": "Σ5 (310)[001] symmetric tilt boundary", "note": "In the perfect crystal its lowest form is B on Co and what that has displaced, which in r²SCAN is 1.61 eV under the lowest listed one with no antisite. For B as an interstitial, at the boundary: its route along [001] passes a form with an atom on another element's site, and such routes weren't sought systematically. For B as an interstitial, in the perfect crystal: its lowest form has an atom on another element's site, and might come apart. Such forms weren't sought systematically, so other cells may have one that was missed. In r²SCAN, at the relaxations' settings, it lies 1.57 eV under the lowest relaxed form with none, from which its barriers would be that much lower. Its routes don't pass that form, so its barriers assume equilibrium between the forms, and leaving it may take more. For B as an interstitial, in the perfect crystal: its route in any direction passes a form with an atom on another element's site, and such routes weren't sought systematically. For B as an interstitial, in the perfect crystal: its lowest form also has Co of the clean cell over 0.7 Å from any site, as when the guest pushes an atom aside or takes its place.", "r²SCAN": -0.66, "PBEsol": -0.75, "RPBE": -0.58}], "agreement": {"margin": 0.05, "all methods": {"on_each_member's_sign": {"agree": 3, "disagree": 0}, "on_each_pair's_order": {"agree": 3, "disagree": 0}}, "PBEsol against r²SCAN": {"on_each_member's_sign": {"agree": 3, "disagree": 0}, "on_each_pair's_order": {"agree": 3, "disagree": 0}, "mean_difference": -0.0267, "mean_absolute_difference_as_percent_of_the_mean_size": 5.6, "mean_absolute_difference_in_changes_between_members_as_percent_of_their_mean_size": 38.7}, "RPBE against r²SCAN": {"on_each_member's_sign": {"agree": 3, "disagree": 0}, "on_each_pair's_order": {"agree": 3, "disagree": 0}, "mean_difference": 0.11, "mean_absolute_difference_as_percent_of_the_mean_size": 13.2, "mean_absolute_difference_in_changes_between_members_as_percent_of_their_mean_size": 48.4}}}, {"quantity": "activation energy of that mover's dilute flux in the easiest direction less the perfect crystal's, in eV (with the segregation energy counted)", "methods_and_checks": ["r²SCAN forms and saddles in the DFT code, from a learned potential's search, with the other methods as single points on those structures, scaled to their own lattices. They're at 0 K, with one defect in a small periodic cell. Each migration barrier counts from the lowest state in its own cell, so a boundary that binds the mover can have a higher one than the crystal and still carry more. A migration barrier leaves out the cost of forming the defect. Antisites weren't sought beside a guest, while one of the host's own defects stands for any small group that was found with that atom less or more. Too few measurements could be compared to pass or fail our migration barriers in conducting compounds. The mean error of r²SCAN was 1.56 eV for 3 loosely measured activation energies of guests in films of TiN (205% of their size, with all of ours too high). Such measurements disagree widely, and a film may have open gaps between its grains. "], "members": [{"member": "Σ3 (112)[1-10] symmetric tilt boundary", "note": "At the boundary its lowest form is B on Co and what that has displaced, which in r²SCAN is 0.55 eV under the lowest listed one with no antisite. In the perfect crystal its lowest form is B on Co and what that has displaced, which in r²SCAN is 1.61 eV under the lowest listed one with no antisite. For B as an interstitial, at the boundary: its lowest form has an atom on another element's site, and might come apart. Such forms weren't sought systematically, so other cells may have one that was missed. In r²SCAN, at the relaxations' settings, it lies 0.53 eV under the lowest relaxed form with none, from which its barriers would be that much lower. Its routes don't pass that form, so its barriers assume equilibrium between the forms, and leaving it may take more. For B as an interstitial, at the boundary: its route along [1-10] passes a form with an atom on another element's site, and such routes weren't sought systematically. For B as an interstitial, at the boundary: its lowest form also has Co of the clean cell over 0.7 Å from any site, as when the guest pushes an atom aside or takes its place. For B as an interstitial, in the perfect crystal: its lowest form has an atom on another element's site, and might come apart. Such forms weren't sought systematically, so other cells may have one that was missed. In r²SCAN, at the relaxations' settings, it lies 1.57 eV under the lowest relaxed form with none, from which its barriers would be that much lower. Its routes don't pass that form, so its barriers assume equilibrium between the forms, and leaving it may take more. For B as an interstitial, in the perfect crystal: its route in any direction passes a form with an atom on another element's site, and such routes weren't sought systematically. For B as an interstitial, in the perfect crystal: its lowest form also has Co of the clean cell over 0.7 Å from any site, as when the guest pushes an atom aside or takes its place. ", "r²SCAN": -1.19, "PBEsol": -1.29, "RPBE": -1.13}, {"member": "Σ11 (113)[1-10] symmetric tilt boundary", "note": "In the perfect crystal its lowest form is B on Co and what that has displaced, which in r²SCAN is 1.61 eV under the lowest listed one with no antisite. For B as an interstitial, at the boundary: its lowest form also has Co of the clean cell over 0.7 Å from any site, as when the guest pushes an atom aside or takes its place. The relaxed hops of its routes don't pass that form, so its barriers assume equilibrium between the forms, and leaving it may take more. For B as an interstitial, in the perfect crystal: its lowest form has an atom on another element's site, and might come apart. Such forms weren't sought systematically, so other cells may have one that was missed. In r²SCAN, at the relaxations' settings, it lies 1.57 eV under the lowest relaxed form with none, from which its barriers would be that much lower. Its routes don't pass that form, so its barriers assume equilibrium between the forms, and leaving it may take more. For B as an interstitial, in the perfect crystal: its route in any direction passes a form with an atom on another element's site, and such routes weren't sought systematically. For B as an interstitial, in the perfect crystal: its lowest form also has Co of the clean cell over 0.7 Å from any site, as when the guest pushes an atom aside or takes its place. ", "r²SCAN": -0.89, "PBEsol": -0.83, "RPBE": -0.86}, {"member": "Σ5 (310)[001] symmetric tilt boundary", "note": "In the perfect crystal its lowest form is B on Co and what that has displaced, which in r²SCAN is 1.61 eV under the lowest listed one with no antisite. For B as an interstitial, at the boundary: its route along [001] passes a form with an atom on another element's site, and such routes weren't sought systematically. For B as an interstitial, in the perfect crystal: its lowest form has an atom on another element's site, and might come apart. Such forms weren't sought systematically, so other cells may have one that was missed. In r²SCAN, at the relaxations' settings, it lies 1.57 eV under the lowest relaxed form with none, from which its barriers would be that much lower. Its routes don't pass that form, so its barriers assume equilibrium between the forms, and leaving it may take more. For B as an interstitial, in the perfect crystal: its route in any direction passes a form with an atom on another element's site, and such routes weren't sought systematically. For B as an interstitial, in the perfect crystal: its lowest form also has Co of the clean cell over 0.7 Å from any site, as when the guest pushes an atom aside or takes its place.", "r²SCAN": -1.74, "PBEsol": -1.63, "RPBE": -1.61}], "agreement": {"margin": 0.05, "all methods": {"on_each_member's_sign": {"agree": 3, "disagree": 0}, "on_each_pair's_order": {"agree": 3, "disagree": 0}}, "PBEsol against r²SCAN": {"on_each_member's_sign": {"agree": 3, "disagree": 0}, "on_each_pair's_order": {"agree": 3, "disagree": 0}, "mean_difference": 0.0233, "mean_absolute_difference_as_percent_of_the_mean_size": 7.1, "mean_absolute_difference_in_changes_between_members_as_percent_of_their_mean_size": 24.7}, "RPBE against r²SCAN": {"on_each_member's_sign": {"agree": 3, "disagree": 0}, "on_each_pair's_order": {"agree": 3, "disagree": 0}, "mean_difference": 0.0733, "mean_absolute_difference_as_percent_of_the_mean_size": 5.8, "mean_absolute_difference_in_changes_between_members_as_percent_of_their_mean_size": 11.8}}}]}